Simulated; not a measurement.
{"formula": "Ni2Rh2GeSi", "space_group": "Pmc2_1", "property": "orbital make-up of the electronic states", "method": {"name": "r²SCAN, with Löwdin's projections of the states", "program": "our DFT code", "known_error": "In our tests on 61 crystals, our DFT code and VASP agreed within 0.05 eV on a centre and 1 point on a share nine times in ten, but another choice of orbitals often changes a share by 10 to 60% of itself, and typically moves a centre by 0.1 eV, or by 0.3 for an early metal's d and 0.7 for a metal's p."}, "notes": ["Our DFT code projects the states on free atoms' orbitals, made orthogonal by Löwdin's method, and our own script averages over energy, so counts and shares are approximate.", "A shell's centre is the mean energy of the middle 80% of its filled states, over all its element's atoms, and its marks are the means around their 10% and 90% points. Its count includes its share of the bonds, so a formally empty shell has one too.", "Energies are from the Fermi level, and states are counted down to −12 eV, or −17 for Ge 4s, Ge 4p and Si 3p. A shell may have gaps between its marks, so its centre is a mean and needn't be a level. Weight in a distant band can pull a mark far out, and the centre too.", "Densities of states are of both spins, and are converged to about 5%, except beside narrow peaks and in dips. Those at the Fermi level are averaged over about 0.1 eV, so beside a steep edge they take in its tail.", "The rest of the states lies in shells that aren't named, such as most elements' outer s, or in no orbital, as between the atoms. Most metals' empty p shells aren't projected on, so their neighbours' counts and shares take in part of that weight."], "structure": {"cell": {"a": 3.685, "b": 7.076, "c": 5.689}, "sites": [["Ni", "2a", 0, 0.2001, 0], ["Ni", "2b", 0.5, 0.3135, 0.2862], ["Rh", "2a", 0, 0.4327, 0.6131], ["Rh", "2b", 0.5, 0.077, 0.6914], ["Ge", "2a", 0, 0.1223, 0.3971], ["Si", "2b", 0.5, 0.3774, 0.895]], "relaxed_in": "r²SCAN", "starting_structure": "a guess, made by putting other elements into another crystal's structure, and relaxing or resizing it with learned potentials"}, "values": {"filled_shells": {"Ni 3d": {"electrons_per_atom": 8.9, "centre_eV": -2.01, "lower_mark_eV": -4.1, "upper_mark_eV": -0.6}, "Rh 4d": {"electrons_per_atom": 8.4, "centre_eV": -2.71, "lower_mark_eV": -5.3, "upper_mark_eV": -0.6}, "Ge 4s": {"electrons_per_atom": 1.4, "centre_eV": -9.92, "lower_mark_eV": -11.3, "upper_mark_eV": -5.4}, "Ge 4p": {"electrons_per_atom": 2.9, "centre_eV": -4.49, "lower_mark_eV": -6.7, "upper_mark_eV": -1.8}, "Si 3p": {"electrons_per_atom": 2.8, "centre_eV": -4.64, "lower_mark_eV": -6.7, "upper_mark_eV": -1.9}}, "states_at_the_fermi_level_per_eV_per_atom": 0.65, "mean_states_per_eV_per_atom_in_ranges_from_the_fermi_level": {"−1.5 to 0 eV": 1.34, "−0.3 to 0 eV": 0.75, "0 to 0.3 eV": 0.4, "0 to 1.5 eV": 0.26}, "shares_at_the_fermi_level_percent": {"Rh 4d": 42, "Ni 3d": 38, "Ge 4p": 8, "Si 3p": 7, "Ge 4s": 1, "the rest": 6}, "states_at_the_fermi_level_per_eV_per_atom_of_its_element": {"Ni 3d": 0.73, "Rh 4d": 0.81, "Ge 4s": 0.037, "Ge 4p": 0.29, "Si 3p": 0.26}}, "ground_state": {"method": "r²SCAN", "program": "our DFT code", "energy_above_hull_meV_per_atom": 2, "magnetic_order": "none"}, "notes_on_the_results": {"notes": ["Within 1.5 eV of the Fermi level the density of states, per eV and atom and averaged over about 0.1 eV, is highest (2.20) at the lower end of that range. Within 1.5 eV of the Fermi level it is lowest (0.16) at +1.00 eV."]}, "run_times": {"this_property": ["Our DFT code, r²SCAN single point with density of states (12 atoms, 300 k-points, 2,160-point k-mesh for the density of states): 77 s on 16 vCPUs (AMD EPYC)."]}}